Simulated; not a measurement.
{"formula": "La5Cu2Ga3Al15", "space_group": "I4mm", "property": "Bader charges", "method": {"name": "r²SCAN, with Bader's analysis of the density", "program": "our DFT code", "known_error": "In our tests on over 100 crystals, our DFT code's and VASP's mean charges of an element differed by 0.01 e in the median, and by about 0.3 e at most, in perchlorates, where our DFT code's match a calculation with all the electrons."}, "notes": ["Sites are numbered by element in the order of the structure's list, and are given only where an element's atoms differ by 0.05 e or more.", "A Bader charge is not an oxidation state: in a salt it's usually smaller, and in an alloy it also counts how the atoms share the space.", "Our own script averages the atoms' charges, and gives any maximum of the density on a bond between two like atoms of a non-metal or metalloid to those atoms.", "Electrons between the atoms, as in an electride, count as an atom's unless the density has a maximum there."], "values": {"mean_charges_e": {"La": 1.35, "Cu": -2.14, "Ga": -2.02, "Al": 0.24}, "charges_of_unlike_sites_e": {"Ga1": -2.02, "Ga2": -2.05, "Ga3": -1.98, "Al1": -0.28, "Al2": -0.34, "Al3": -0.57, "Al4": 0.01, "Al5": -0.38, "Al6": 0.71, "Al7": 0.52, "Al8": 0.31, "Al9": 0.5, "Al10": 0.53}, "mean_basin_volumes_Å3": {"La": 23.2, "Cu": 25.3, "Ga": 28.2, "Al": 17.0}}, "structure": {"cell": {"a": 4.294, "c": 54.851}, "sites": [["La", "2a", 0, 0, 0], ["La", "2a", 0, 0, 0.196], ["La", "2a", 0, 0, 0.3972], ["La", "2a", 0, 0, 0.5995], ["La", "2a", 0, 0, 0.7951], ["Cu", "2a", 0, 0, 0.0736], ["Cu", "2a", 0, 0, 0.6711], ["Ga", "2a", 0, 0, 0.2724], ["Ga", "2a", 0, 0, 0.4763], ["Ga", "2a", 0, 0, 0.8744], ["Al", "2a", 0, 0, 0.1179], ["Al", "2a", 0, 0, 0.3187], ["Al", "2a", 0, 0, 0.522], ["Al", "2a", 0, 0, 0.7154], ["Al", "2a", 0, 0, 0.9208], ["Al", "4b", 0, 0.5, 0.0509], ["Al", "4b", 0, 0.5, 0.1482], ["Al", "4b", 0, 0.5, 0.2448], ["Al", "4b", 0, 0.5, 0.3467], ["Al", "4b", 0, 0.5, 0.4489]], "relaxed_in": "r²SCAN", "starting_structure": "a guess, made by putting other elements into another crystal's structure, and relaxing or resizing it with learned potentials"}, "ground_state": {"method": "r²SCAN", "program": "our DFT code", "energy_above_hull_meV_per_atom": 7, "magnetic_order": "none"}, "run_times": {"this_property": ["Our DFT code, r²SCAN single point with Bader charges (25 atoms, 169 k-points): 35 s on 16 vCPUs (AMD EPYC)."]}}